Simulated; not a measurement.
{"material": "Cc Cu₂SnS₃(010) on F-43m AlAs(100)", "family": "junctions of semiconductors and insulators", "design": {"substrate": "AlAs", "film": "Cu2SnS3", "fit": 1}, "method": "One abrupt interface between two stoichiometric slabs in vacuum, at 0 K, with the film strained to the substrate. Indices are on the axes of each space group's standard setting. Each crystal was relaxed beforehand in r²SCAN+rVV10 in VASP. The learned potential PET-MAD ranked its faces and endings, and with D3 chose the arrangement, and but for magnetic metals and some other magnets set the film's thinning and inner displacements and each slab's far face, which DFT holds as they are. r²SCAN+rVV10 in our DFT code (PAW, 480 eV, dipole correction) relaxed up to 6 Å on each side of the interface, and the same atoms of each slab alone, for up to three pairs of endings. The values are those of the pair with the highest work of separation less the cost of its two cuts, which is the potential's less what the bare slabs gain in DFT. Band edges are those of the unstrained bulk crystals in HSE06, plus any spin–orbit shift from r²SCAN in VASP, lined up by the atoms' potentials in each slab's middle, and followed to the interface along any field there.", "check_against_measurements": {"summary": "The valence offsets were compared with published measurements on 103 pairs, whatever face was measured, and the conduction offsets on 40, many of them derived from measured gaps. They were 0.91 and 0.93 eV off (root mean square). Half of the valence offsets were within 0.38 eV, but 19 missed by over 1 eV, and the worst by 3.9 eV. Sorted afterwards, those with a face that is said to be made neutral by a partly filled plane, or with a warning of a field, did no better than predicting no change, and those with a gap of over 6 eV were about 1.2 eV off. The work and the dipole are unchecked. About a fifth of the library was added after this comparison: most of its magnets, ordered alloys and semimetals, every crystal of over 24 atoms, and those with Pr, Nd or a noble gas.", "properties": {"valence offset": {"bar": "missed, with a mean error in a change of 0.92 eV, against a bar of 0.35 and 1.76 for predicting no change", "least_change_taken_as_resolved": "0.95 eV"}, "conduction offset": {"bar": "missed, with a mean error in a change of 0.70 eV, against a bar of 0.35 and 1.42 for predicting no change", "least_change_taken_as_resolved": "0.95 eV"}}}, "known_limit": "Our DFT code often warns that a k-mesh, which is shifted off Γ, lacks the crystal's symmetry. For 107 bulk crystals with that warning, the HSE06 gaps were within 0.1 eV of VASP's. Its effect on the slabs is untested.", "warnings": ["Nothing tests how far the two crystals would react in time, or whether this interface could be grown. Other faces, endings or oxygen contents can give very different values."], "caution": "Some of these results are doubtful; see the notes after them.", "substrate": {"formula": "AlAs", "space_group": "F-43m", "lattice_lengths_A": [5.667, 5.667, 5.667], "face": "(100)", "cells_in_the_ending": 2, "outer_planes_before_relaxing": "As, Al₂ at 1.4 Å, As₂ at 2.8 Å", "on_the_relaxed_bare_face": "each element's outermost atom lies at a depth of 0.0 Å for As and 1.8 Å for Al", "hse06_gap_eV": 1.98, "r2scan_rvv10_gap_without_spin_orbit_coupling_eV": 1.76, "spin_orbit_coupling_included": true, "bare_ionisation_energy_eV": 6.66, "bare_electron_affinity_eV": 4.68}, "film": {"formula": "Cu2SnS3", "space_group": "Cc", "lattice_lengths_A": [6.613, 11.466, 6.634], "face": "(010)", "cells_in_the_ending": 1, "outer_planes_before_relaxing": "CuS, CuSnS₂ at 2.0 Å (the cut goes through a plane of Cu₂S₂, and leaves it partly filled, with CuS)", "on_the_relaxed_bare_face": "each element's outermost atom lies at a depth of 0.0 Å for S, 1.0 Å for Cu and 2.0 Å for Sn", "note": "The lattice lengths are the unstrained crystal's, and the bare levels the strained film's.", "hse06_gap_eV": 0.6, "r2scan_rvv10_gap_without_spin_orbit_coupling_eV": 0.04, "spin_orbit_coupling_included": true, "bare_ionisation_energy_eV": 5.81, "bare_electron_affinity_eV": 5.21}, "fit": "3 cells of Cu₂SnS₃(010) on 8 of AlAs(100), with [10-1] along [001], in 128.5 Å² and 256 atoms; the film is strained by +4.7% and −1.1% in the plane and −2.1% along its normal", "values": {"valence_offset_eV": 0.47, "conduction_offset_eV": -0.91, "work_of_separation_J_per_m2": 1.56, "shortest_distance_across_A": 2.25, "interface_dipole_eV": -0.39, "alignment": "straddling (type I), with the lower conduction edge in Cu₂SnS₃ and the higher valence edge in Cu₂SnS₃"}, "standard_errors": {}, "definitions": {"valence_offset_eV": "The film's valence edge less the substrate's.", "conduction_offset_eV": "The film's conduction edge less the substrate's.", "work_of_separation_J_per_m2": "The energy to part the interface into two relaxed slabs, with the film still strained.", "shortest_distance_across_A": "The shortest distance between an atom of the substrate and one of the film.", "interface_dipole_eV": "How far joining raises the film's levels against the substrate's, from where a common vacuum level puts them."}, "search": ["the learned potential PET-MAD, with D3's dispersion, relaxed 64 placings of 4 pairs of endings, and has a work of separation of 1.50 J/m² for this one", "AlAs(100) is made neutral by a partly filled outer plane, and ends, before relaxing and in 2 cells of its face, in As, Al₂ at 1.4 Å, As₂ at 2.8 Å", "Cu₂SnS₃ ends, before relaxing and in one cell of its face, in CuS, CuSnS₂ at 2.0 Å (the cut goes through a plane of Cu₂S₂, and leaves it partly filled, with CuS)"], "other_endings": ["in the same DFT with AlAs ending in Al, As₂ at 1.4 Å, Al₂ at 2.8 Å and Cu₂SnS₃ ending in CuSnS₂, Cu₂S₂ at 1.9 Å, which ranks 0.17 J/m² behind: valence offset +0.42 eV, conduction offset −0.95 eV, dipole +0.30 eV and work of separation 1.09 J/m², with a bare ionisation energy of 5.73 eV for AlAs, a bare ionisation energy of 5.61 eV for Cu₂SnS₃ and S–Al nearest across (its joined cell's furthest atom, of S, moved 1.13 Å; less sure, for next to no gap in the joined cell and a rearranged bare slab)", "in the same DFT with AlAs ending in Al, As₂ at 1.4 Å, Al₂ at 2.8 Å, which ranks 0.40 J/m² behind: valence offset −0.25 eV, conduction offset −1.63 eV, dipole −0.18 eV and work of separation 0.86 J/m², with a bare ionisation energy of 5.73 eV for AlAs and S–Al nearest across (its joined cell's furthest atom, of Cu, moved 3.57 Å; less sure, for next to no gap in the joined cell, a rearranged joined cell, a rearranged bare slab and the start of a reaction or of mixing)"], "bonding": "shortest distance across 2.25 Å (S–Al, the film's atom first); contacts within 1.17 times their covalent radii and 0.7 Å of both atoms' shortest: S–Al 4.7 per nm² at 2.25–2.30 Å, Cu–As 2.3 per nm² at 2.31–2.40 Å, Sn–As 1.6 per nm² at 2.65–2.68 Å", "structure": {"cell_A": [[-8.015, -8.015, 0.0], [4.007, -12.022, 0.0], [0.0, 0.0, 57.6]], "symbols": "As Al Al As As Al Al As As Al Al As As Al Al As As Al Al As As Al Al As As Al Al As As Al Al As As Al Al As As Al Al As As Al Al As As Al Al As As Al Al As As Al Al As As Al Al As As Al Al As As Al Al As As Al Al As As Al Al As As Al Al As As Al Al As As Al Al As As Al Al As As Al Al As As Al Al As As Al Al As As Al Al As As Al Al As S Cu Sn S S Cu Cu S S Sn S Cu Cu S Sn S S Cu Cu S S Sn S Cu Cu S Sn S S Cu Cu S S Sn S Cu Cu S Sn S S Cu Cu S S Sn Cu S S Cu Sn S S Cu Cu S S Sn S Cu Cu S Sn S S Cu Cu S S Sn S Cu Cu S Sn S S Cu Cu S S Sn S Cu Cu S Sn S S Cu Cu S S Sn Cu S S Cu Sn S S Cu Cu S S Sn S Cu Cu S Sn S S Cu Cu S S Sn S Cu Cu S Sn S S Cu Cu S S Sn S Cu Cu S Sn S S Cu Cu S S Sn Cu S", "substrate_atoms": 112, "positions_from_the_learned_potential_A": [[-6.01, -8.04, 6.99], [-7.49, -8.02, 8.78], [-4.53, -8.01, 8.78], [-4.01, -6.01, 10.1], [-4.0, -10.02, 10.1], [-2.0, -18.01, 11.53], [-6.01, -10.04, 11.52], [-6.01, -8.01, 12.94], [-2.0, -8.01, 12.94], [-4.01, -12.02, 14.35], [-4.01, -8.01, 14.35], [-4.01, -6.01, 15.77], [-4.01, -10.02, 15.77], [-2.0, -18.03, 17.19], [-6.01, -10.02, 17.19], [-6.01, -8.01, 18.6], [-2.0, -8.01, 18.6], [-4.01, -12.02, 20.02], [-4.01, -8.01, 20.02], [-4.02, -6.01, 21.42], [-3.99, -10.02, 21.44], [-1.96, -10.03, 22.84], [-2.04, -5.98, 22.83], [-6.03, -8.02, 24.23], [-1.97, -7.97, 24.24], [-4.04, -12.03, 25.63], [-3.99, -8.61, 25.39], [-3.98, -10.12, 27.18], [-2.0, -4.03, 6.99], [-3.48, -4.01, 8.78], [-0.53, -4.01, 8.78], [-0.0, -2.0, 10.1], [0.0, -6.01, 10.1], [2.0, -14.0, 11.53], [-2.0, -6.04, 11.52], [-2.0, -4.01, 12.94], [-6.01, -12.02, 12.94], [-0.0, -8.01, 14.35], [0.0, -4.01, 14.35], [-0.0, -2.0, 15.77], [0.0, -6.01, 15.77], [2.0, -14.03, 17.19], [-2.0, -6.01, 17.19], [-2.0, -4.01, 18.6], [-6.01, -12.02, 18.6], [0.0, -8.01, 20.02], [0.0, -4.01, 20.02], [-0.01, -2.0, 21.41], [-0.01, -6.02, 21.44], [1.99, -6.05, 22.86], [-6.02, -10.04, 22.81], [-2.02, -4.01, 24.26], [-6.03, -12.04, 24.2], [-0.06, -7.98, 25.8], [0.01, -4.01, 25.66], [0.37, -5.91, 27.21], [-2.0, -12.04, 6.99], [-3.48, -12.02, 8.78], [-0.53, -12.02, 8.78], [-0.0, -10.02, 10.1], [0.0, -14.02, 10.1], [-2.0, -9.99, 11.53], [-2.0, -14.05, 11.52], [-2.0, -12.02, 12.94], [2.0, -12.02, 12.94], [-4.01, -4.01, 14.35], [0.0, -12.02, 14.35], [-0.0, -10.02, 15.77], [0.0, -14.03, 15.77], [-2.0, -10.02, 17.19], [-2.0, -14.03, 17.19], [-2.0, -12.02, 18.6], [2.0, -12.02, 18.6], [-4.01, -4.01, 20.02], [0.0, -12.02, 20.02], [0.03, -10.02, 21.43], [-0.0, -14.03, 21.43], [2.0, -14.01, 22.84], [2.01, -10.01, 22.88], [-2.0, -12.04, 24.24], [2.0, -12.02, 24.28], [0.04, -15.35, 25.55], [-0.02, -11.99, 25.73], [0.34, -13.84, 27.35], [2.01, -8.04, 6.99], [0.52, -8.02, 8.78], [-4.53, -16.03, 8.78], [-4.01, -14.02, 10.1], [-4.0, -18.03, 10.1], [-6.01, -14.0, 11.53], [2.0, -10.04, 11.52], [2.0, -8.01, 12.94], [-2.0, -16.03, 12.94], [-4.01, -20.04, 14.35], [-4.01, -16.03, 14.35], [-4.01, -14.03, 15.77], [-4.01, -18.03, 15.77], [-6.01, -14.03, 17.19], [2.0, -10.02, 17.19], [2.0, -8.01, 18.6], [-2.0, -16.03, 18.6], [-4.01, -20.04, 20.02], [-4.01, -16.03, 20.02], [-4.03, -14.04, 21.43], [-4.0, -18.02, 21.46], [-5.98, -5.99, 22.86], [-2.02, -14.01, 22.83], [1.97, -8.02, 24.34], [-1.96, -16.02, 24.3], [0.01, -0.15, 25.67], [-3.98, -15.95, 25.69], [-4.21, -18.09, 27.0], [2.51, -7.65, 50.61], [-2.34, -8.61, 49.63], [0.19, -14.96, 48.6], [-4.86, -12.08, 48.48], [-2.2, -14.51, 48.33], [-2.78, -12.44, 47.79], [-1.9, -8.87, 46.54], [-1.65, -11.15, 46.43], [-5.52, -15.35, 46.44], [0.73, -11.54, 46.41], [-2.17, -14.54, 44.77], [-2.59, -12.29, 44.66], [1.42, -8.28, 44.6], [-4.85, -11.87, 44.5], [-3.29, -15.53, 42.88], [-1.49, -11.33, 42.85], [2.32, -7.23, 42.78], [-5.85, -12.95, 42.74], [-5.19, -9.61, 40.92], [-5.02, -11.9, 40.87], [-2.16, -14.67, 40.8], [-2.62, -12.2, 40.78], [-5.51, -15.21, 39.15], [0.75, -11.62, 39.05], [-1.92, -8.95, 38.99], [-1.51, -11.2, 38.89], [0.05, -14.87, 37.26], [-4.83, -12.0, 37.24], [-2.35, -14.57, 37.17], [-2.52, -12.28, 37.12], [-1.85, -8.94, 35.3], [-1.69, -11.23, 35.26], [-5.5, -15.34, 35.19], [0.71, -11.53, 35.17], [-2.17, -14.54, 33.54], [-2.59, -12.29, 33.44], [1.42, -8.28, 33.38], [-4.86, -11.88, 33.28], [-3.26, -15.48, 31.61], [-1.59, -11.35, 31.6], [2.34, -7.15, 31.61], [-6.0, -12.89, 31.52], [-5.18, -9.94, 30.41], [-5.13, -11.99, 29.64], [-2.14, -14.68, 29.67], [-2.61, -11.93, 29.13], [1.6, -10.19, 27.72], [-0.35, -9.99, 26.82], [-4.17, -8.98, 50.61], [-1.01, -1.93, 49.63], [1.52, -8.28, 48.6], [-3.53, -5.41, 48.48], [-0.87, -7.83, 48.33], [-1.45, -5.76, 47.79], [-0.56, -2.19, 46.54], [-0.32, -4.47, 46.43], [-4.18, -8.68, 46.44], [-5.95, -12.87, 46.41], [-0.83, -7.86, 44.77], [-1.26, -5.61, 44.66], [-5.26, -9.62, 44.6], [-3.51, -5.19, 44.5], [-1.96, -8.85, 42.88], [-0.15, -4.65, 42.85], [-4.36, -8.56, 42.78], [-4.52, -6.27, 42.74], [0.15, -14.96, 40.92], [-3.69, -5.22, 40.87], [-0.82, -8.0, 40.8], [-1.29, -5.52, 40.78], [-4.17, -8.53, 39.15], [-5.93, -12.96, 39.05], [-0.59, -2.27, 38.99], [-0.17, -4.53, 38.89], [1.38, -8.19, 37.26], [-3.49, -5.32, 37.24], [-1.02, -7.9, 37.17], [-1.18, -5.6, 37.12], [-0.51, -2.27, 35.3], [-0.35, -4.56, 35.26], [-4.16, -8.66, 35.19], [-5.96, -12.86, 35.17], [-0.83, -7.86, 33.54], [-1.26, -5.61, 33.44], [-5.26, -9.62, 33.38], [-3.49, -5.18, 33.29], [-1.94, -8.93, 31.71], [-0.27, -4.69, 31.47], [-4.28, -8.4, 31.66], [-4.44, -6.06, 31.38], [0.05, -15.16, 29.89], [-3.62, -5.29, 29.41], [-0.85, -8.15, 29.68], [-1.27, -5.73, 29.23], [-6.14, -10.56, 28.06], [0.03, -2.1, 26.85], [1.18, -14.32, 50.61], [-3.68, -15.29, 49.63], [-5.16, -9.62, 48.6], [1.82, -10.75, 48.48], [-7.55, -9.17, 48.33], [-4.12, -19.12, 47.79], [-3.23, -15.55, 46.54], [-2.99, -17.83, 46.43], [1.16, -14.02, 46.44], [-4.61, -6.19, 46.41], [-7.51, -9.2, 44.77], [-3.93, -18.97, 44.66], [0.08, -14.96, 44.6], [1.83, -10.54, 44.5], [-0.62, -2.18, 42.88], [-2.82, -18.01, 42.85], [0.99, -13.91, 42.78], [0.82, -11.61, 42.74], [1.49, -8.28, 40.92], [1.65, -10.57, 40.87], [-7.5, -9.33, 40.8], [-3.96, -18.87, 40.78], [1.17, -13.87, 39.15], [-4.6, -6.28, 39.05], [-3.26, -15.63, 38.99], [-2.84, -17.88, 38.89], [-5.3, -9.52, 37.26], [1.85, -10.66, 37.24], [0.32, -1.22, 37.17], [-3.85, -18.96, 37.12], [-3.18, -15.62, 35.3], [-3.02, -17.91, 35.26], [1.18, -14.01, 35.19], [-4.63, -6.18, 35.17], [-7.51, -9.2, 33.54], [-3.93, -18.97, 33.44], [0.08, -14.96, 33.38], [1.84, -10.54, 33.3], [-0.62, -2.2, 31.63], [-2.76, -17.95, 31.68], [0.98, -13.93, 31.52], [0.66, -11.67, 31.64], [1.26, -8.57, 30.32], [1.76, -10.69, 29.9], [-7.3, -9.17, 29.84], [-3.84, -18.76, 29.56], [-1.95, -13.92, 27.33], [-4.09, -14.0, 26.83]], "relaxed_positions_A": [[-6.01, -8.04, 6.99], [-7.49, -8.02, 8.78], [-4.53, -8.01, 8.78], [-4.01, -6.01, 10.1], [-4.0, -10.02, 10.1], [-2.0, -18.01, 11.53], [-6.01, -10.04, 11.52], [-6.01, -8.01, 12.94], [-2.0, -8.01, 12.94], [-4.01, -12.02, 14.35], [-4.01, -8.01, 14.35], [-4.01, -6.01, 15.77], [-4.01, -10.02, 15.77], [-2.0, -18.03, 17.19], [-6.01, -10.02, 17.19], [-6.01, -8.01, 18.6], [-2.0, -8.01, 18.6], [-4.01, -12.02, 20.02], [-4.01, -8.01, 20.02], [-4.02, -6.01, 21.41], [-3.99, -10.01, 21.43], [-1.97, -10.02, 22.84], [-2.04, -5.98, 22.83], [-6.03, -8.02, 24.23], [-1.96, -7.96, 24.24], [-4.04, -12.08, 25.61], [-3.99, -8.61, 25.36], [-4.0, -10.15, 27.16], [-2.0, -4.03, 6.99], [-3.48, -4.01, 8.78], [-0.53, -4.01, 8.78], [0.0, -2.0, 10.1], [0.0, -6.01, 10.1], [2.0, -14.0, 11.53], [-2.0, -6.04, 11.52], [-2.0, -4.01, 12.94], [-6.01, -12.02, 12.94], [0.0, -8.01, 14.35], [0.0, -4.01, 14.35], [0.0, -2.0, 15.77], [0.0, -6.01, 15.77], [2.0, -14.03, 17.19], [-2.0, -6.01, 17.19], [-2.0, -4.01, 18.6], [-6.01, -12.02, 18.6], [0.0, -8.01, 20.02], [0.0, -4.01, 20.02], [-0.01, -2.0, 21.42], [-0.02, -6.01, 21.43], [1.99, -6.05, 22.85], [-6.02, -10.04, 22.81], [-2.02, -4.01, 24.28], [-6.04, -12.05, 24.2], [-0.04, -7.98, 25.81], [0.01, -4.03, 25.67], [0.4, -5.92, 27.21], [-2.0, -12.04, 6.99], [-3.48, -12.02, 8.78], [-0.53, -12.02, 8.78], [0.0, -10.02, 10.1], [0.0, -14.02, 10.1], [-2.0, -9.99, 11.53], [-2.0, -14.05, 11.52], [-2.0, -12.02, 12.94], [2.0, -12.02, 12.94], [-4.01, -4.01, 14.35], [0.0, -12.02, 14.35], [0.0, -10.02, 15.77], [0.0, -14.03, 15.77], [-2.0, -10.02, 17.19], [-2.0, -14.03, 17.19], [-2.0, -12.02, 18.6], [2.0, -12.02, 18.6], [-4.01, -4.01, 20.02], [0.0, -12.02, 20.02], [0.03, -10.02, 21.43], [0.0, -14.03, 21.42], [2.0, -14.01, 22.85], [2.02, -10.01, 22.88], [-1.99, -12.04, 24.23], [2.01, -12.01, 24.27], [0.03, -15.34, 25.56], [-0.01, -11.98, 25.72], [0.34, -13.81, 27.34], [2.01, -8.04, 6.99], [0.52, -8.02, 8.78], [-4.53, -16.03, 8.78], [-4.01, -14.02, 10.1], [-4.0, -18.03, 10.1], [-6.01, -14.0, 11.53], [2.0, -10.04, 11.52], [2.0, -8.01, 12.94], [-2.0, -16.03, 12.94], [-4.01, -20.04, 14.35], [-4.01, -16.03, 14.35], [-4.01, -14.03, 15.77], [-4.01, -18.03, 15.77], [-6.01, -14.03, 17.19], [2.0, -10.02, 17.19], [2.0, -8.01, 18.6], [-2.0, -16.03, 18.6], [-4.01, -20.04, 20.02], [-4.01, -16.03, 20.02], [-4.02, -14.04, 21.42], [-3.99, -18.02, 21.45], [-5.98, -5.99, 22.85], [-2.01, -14.02, 22.83], [1.98, -8.02, 24.33], [-1.96, -16.02, 24.3], [0.01, -0.14, 25.68], [-3.98, -15.94, 25.69], [-4.22, -18.09, 27.0], [2.51, -7.64, 50.65], [-2.34, -8.61, 49.67], [0.19, -14.96, 48.63], [-4.86, -12.08, 48.52], [-2.2, -14.51, 48.36], [-2.78, -12.43, 47.83], [-1.9, -8.87, 46.58], [-1.65, -11.14, 46.47], [-5.52, -15.35, 46.47], [0.73, -11.54, 46.44], [-2.17, -14.54, 44.8], [-2.59, -12.29, 44.7], [1.42, -8.28, 44.64], [-4.85, -11.87, 44.54], [-3.29, -15.53, 42.91], [-1.49, -11.33, 42.89], [2.32, -7.23, 42.82], [-5.85, -12.95, 42.77], [-5.19, -9.61, 40.95], [-5.02, -11.9, 40.91], [-2.16, -14.67, 40.84], [-2.63, -12.19, 40.82], [-5.51, -15.21, 39.19], [0.75, -11.62, 39.09], [-1.92, -8.95, 39.03], [-1.51, -11.2, 38.93], [0.05, -14.86, 37.3], [-4.83, -12.0, 37.28], [-2.35, -14.57, 37.2], [-2.52, -12.28, 37.16], [-1.85, -8.94, 35.34], [-1.69, -11.23, 35.3], [-5.5, -15.34, 35.23], [0.71, -11.53, 35.2], [-2.17, -14.54, 33.58], [-2.59, -12.29, 33.47], [1.42, -8.28, 33.41], [-4.86, -11.87, 33.3], [-3.28, -15.48, 31.65], [-1.58, -11.36, 31.64], [2.32, -7.15, 31.63], [-6.01, -12.89, 31.57], [-5.22, -9.94, 30.47], [-5.14, -12.0, 29.67], [-2.14, -14.62, 29.71], [-2.61, -11.94, 29.19], [1.6, -10.2, 27.73], [-0.36, -9.99, 26.81], [-4.17, -8.98, 50.65], [-1.01, -1.93, 49.67], [1.52, -8.28, 48.63], [-3.53, -5.4, 48.52], [-0.87, -7.83, 48.36], [-1.45, -5.76, 47.83], [-0.56, -2.19, 46.58], [-0.32, -4.47, 46.47], [-4.19, -8.67, 46.47], [-5.95, -12.87, 46.44], [-0.83, -7.86, 44.8], [-1.26, -5.61, 44.7], [-5.26, -9.62, 44.64], [-3.51, -5.19, 44.54], [-1.96, -8.85, 42.91], [-0.15, -4.65, 42.89], [-4.36, -8.56, 42.82], [-4.52, -6.27, 42.77], [0.15, -14.95, 40.95], [-3.69, -5.22, 40.91], [-0.82, -7.99, 40.84], [-1.29, -5.51, 40.82], [-4.17, -8.53, 39.19], [-5.93, -12.96, 39.09], [-0.59, -2.27, 39.03], [-0.17, -4.52, 38.93], [1.38, -8.18, 37.3], [-3.49, -5.32, 37.28], [-1.02, -7.89, 37.2], [-1.18, -5.6, 37.16], [-0.51, -2.26, 35.34], [-0.35, -4.55, 35.3], [-4.16, -8.66, 35.23], [-5.96, -12.86, 35.2], [-0.83, -7.86, 33.58], [-1.26, -5.61, 33.47], [-5.26, -9.62, 33.41], [-3.5, -5.18, 33.31], [-1.93, -8.93, 31.73], [-0.28, -4.69, 31.49], [-4.28, -8.4, 31.69], [-4.45, -6.07, 31.41], [0.04, -15.18, 29.97], [-3.64, -5.29, 29.43], [-0.85, -8.14, 29.7], [-1.27, -5.72, 29.26], [-6.15, -10.6, 28.12], [0.05, -2.1, 26.84], [1.17, -14.32, 50.65], [-3.68, -15.29, 49.67], [-5.16, -9.62, 48.63], [1.82, -10.75, 48.52], [-7.55, -9.17, 48.36], [-4.12, -19.11, 47.83], [-3.23, -15.55, 46.58], [-2.99, -17.82, 46.47], [1.16, -14.02, 46.47], [-4.61, -6.19, 46.44], [-7.51, -9.2, 44.8], [-3.93, -18.97, 44.7], [0.08, -14.96, 44.64], [1.83, -10.54, 44.54], [-0.62, -2.17, 42.91], [-2.83, -18.01, 42.89], [0.99, -13.9, 42.82], [0.82, -11.61, 42.77], [1.49, -8.27, 40.95], [1.65, -10.57, 40.91], [-7.5, -9.33, 40.84], [-3.96, -18.87, 40.82], [1.17, -13.87, 39.19], [-4.6, -6.28, 39.09], [-3.26, -15.63, 39.03], [-2.84, -17.88, 38.93], [-5.3, -9.52, 37.3], [1.85, -10.66, 37.28], [0.32, -1.22, 37.2], [-3.85, -18.96, 37.16], [-3.19, -15.62, 35.34], [-3.02, -17.91, 35.3], [1.18, -14.0, 35.23], [-4.63, -6.18, 35.2], [-7.51, -9.2, 33.58], [-3.93, -18.97, 33.47], [0.08, -14.96, 33.41], [1.84, -10.54, 33.33], [-0.63, -2.2, 31.68], [-2.76, -17.93, 31.7], [0.97, -13.92, 31.56], [0.67, -11.66, 31.66], [1.27, -8.57, 30.33], [1.75, -10.69, 29.9], [-7.32, -9.18, 29.86], [-3.85, -18.76, 29.56], [-1.97, -13.94, 27.37], [-4.11, -14.01, 26.84]], "largest_force_eV_per_A": 0.057}, "notes_on_the_results": {"warnings": ["The slab of AlAs carries a field, by which its levels are put 0.16 eV higher at the interface than in its middle. The values are less sure for that.", "Alone, the slab of AlAs has states deep in its gap, as a face that isn't fully reconstructed does. Its bare levels, the dipole and the work may therefore be far from a real surface's, and so may the line-up where the crystals hardly bond.", "Cu₂SnS₃'s bare levels, and so the dipole, are those of its partly filled plane, and may be far from a real surface's. So may the line-up, where the crystals hardly bond.", "r²SCAN all but closes Cu₂SnS₃'s gap, so its edges are less sure.", "The joined cell has next to no gap in r²SCAN, so the offsets depend on how the states there are filled.", "The joined cell has rearranged, moving an atom of Cu in Cu₂SnS₃ by 4.6 Å, and another search could end elsewhere.", "The crystals have begun to react or mix, and the values include that. These atoms have lost at least half of their shortest bonds to their own crystal, and are bonded to the other: 3 S of Cu₂SnS₃ (from Sn to Al)."]}, "run_times": ["structure search with the learned potential PET-MAD and D3 (256 atoms): 712 s on 16 vCPUs (AMD EPYC).", "r²SCAN+rVV10 potentials and edges of a bulk crystal in our DFT code, 2 runs (2 to 12 atoms): 4 to 27 s each on 16 vCPUs (AMD EPYC, Intel Xeon).", "HSE06 band edges of a bulk crystal in our DFT code, 2 runs (2 to 12 atoms): 6 to 27 s each on 16 vCPUs (AMD EPYC).", "r²SCAN+rVV10 relaxation of a slab in our DFT code, 7 runs (112 to 256 atoms): 79 to 1,551 s each on 16 vCPUs (AMD EPYC, Intel Xeon).", "r²SCAN+rVV10 single point of a slab in our DFT code, 7 runs (112 to 256 atoms): 42 to 939 s each on 16 vCPUs (AMD EPYC)."]}